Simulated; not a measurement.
{"series": "Wet etching by HO₂⁻, as an oxidant, with 3 further water molecules: Ge–GeH₃, with OH or GeH₃ on the centre", "what_changes": "the number of GeH₃ groups on the centre", "about": "These values are gathered from the members' own records, and the series may have further members that aren't given here. A pair of members is compared in the methods that have both. The methods disagree on it if two put it in opposite orders, each by more than any stated margin, and it's otherwise too close to tell if one is within that margin. Signs are counted likewise. A percentage is null where the mean size is within the margin. Agreement between methods doesn't show that they're right.", "quantities": [{"quantity": "the free-energy barrier at 25 °C, in kJ/mol, as the largest rise from the separate reactants, their complex or an intermediate", "methods_and_checks": ["Each cluster is a free molecule, whose name gives the bond that breaks after a dash, or as atoms 1 and 2 of its SMILES, and one step's rate isn't a film's etch rate. The functionals' values are def2-TZVPD single points by PySCF 2.15.1, in SMD water unless another continuum is named, on B3LYP-D4's structures, which a learned potential proposed, and with B3LYP-D4's vibrations. Any CCSD(T) is Psi4 1.11's DLPNO, with MP2's correction to the basis limit and ωB97M-V's solvation. The separate reactants are the cluster alone, and the etchant with its waters, each at 1 mol/L but for water, which is pure. Every method's barrier is along the path whose top is the lowest found by ωB97M-V, though it may start from a minimum beside that path, and every method's highest free energy is on that same path, which needn't be the lowest by the other methods. These calculations missed their check against measurements. ωB97M-V's barriers are 13 kJ/mol (17%) off on average for molecules in water, and order 49 of 53 clearly different pairs rightly, but its differences are about as far off as the measured ones are large. Against films' etch rates it's 27 kJ/mol (30%) off for Si, Ge and their compounds, and 44 (54%) too low for metals' oxides. It orders only 24 of 35 clear pairs of films rightly, and wrongly makes nitride faster than silica in dilute HF, and Ge slower than Si in H₂O₂.", "In our oxidations by peroxides, ωB97M-V is on average 14 kJ/mol (about 12% of the barrier) above CCSD(T) at 100 highest saddles whose O–O is over 1.7 Å, by up to 49, but on average level with it at 292 shorter ones. So a barrier with a long O–O is probably too high, and its choice between two mechanisms with unlike O–O lengths is unreliable.", "The products' complex is the lowest oxidised form that was found, which may lie further steps beyond the last saddle."], "members": [{"member": "Ge(OH)₃–GeH₃", "note": "Oxidation in several steps.", "ωB97M-V": 87.9, "PBE0-D3(BJ)": 72.3, "r²SCAN-D4": 35.0, "LC-ωPBE-D3(BJ)": 117.2, "ωB97M-V in C-PCM": 71.3}, {"member": "Ge(GeH₃)₂(OH)–GeH₃", "note": "Oxidation in one step.", "ωB97M-V": 93.6, "PBE0-D3(BJ)": 82.2, "r²SCAN-D4": 49.2, "LC-ωPBE-D3(BJ)": 121.4, "ωB97M-V in C-PCM": 78.9}, {"member": "Ge(GeH₃)₃–GeH₃", "note": "Oxidation in several steps.", "ωB97M-V": 126.0, "PBE0-D3(BJ)": 120.3, "r²SCAN-D4": 91.3, "LC-ωPBE-D3(BJ)": 163.4, "ωB97M-V in C-PCM": 114.5}], "agreement": {"margin": 4.0, "all methods": {"on_each_member's_sign": {"agree": 3, "disagree": 0}, "on_each_pair's_order": {"agree": 3, "disagree": 0}}, "PBE0-D3(BJ) against ωB97M-V": {"on_each_member's_sign": {"agree": 3, "disagree": 0}, "on_each_pair's_order": {"agree": 3, "disagree": 0}, "mean_difference": -10.9, "mean_absolute_difference_as_percent_of_the_mean_size": 10.6, "mean_absolute_difference_in_changes_between_members_as_percent_of_their_mean_size": 26.0}, "r²SCAN-D4 against ωB97M-V": {"on_each_member's_sign": {"agree": 3, "disagree": 0}, "on_each_pair's_order": {"agree": 3, "disagree": 0}, "mean_difference": -44.0, "mean_absolute_difference_as_percent_of_the_mean_size": 42.9, "mean_absolute_difference_in_changes_between_members_as_percent_of_their_mean_size": 47.8}, "LC-ωPBE-D3(BJ) against ωB97M-V": {"on_each_member's_sign": {"agree": 3, "disagree": 0}, "on_each_pair's_order": {"agree": 3, "disagree": 0}, "mean_difference": 31.5, "mean_absolute_difference_as_percent_of_the_mean_size": 30.7, "mean_absolute_difference_in_changes_between_members_as_percent_of_their_mean_size": 25.2}, "ωB97M-V in C-PCM against ωB97M-V": {"on_each_member's_sign": {"agree": 3, "disagree": 0}, "on_each_pair's_order": {"agree": 3, "disagree": 0}, "mean_difference": -14.3, "mean_absolute_difference_as_percent_of_the_mean_size": 13.9, "mean_absolute_difference_in_changes_between_members_as_percent_of_their_mean_size": 13.4}}}, {"quantity": "the path's highest free energy above the separate reactants at 25 °C, in kJ/mol", "methods_and_checks": ["Each cluster is a free molecule, whose name gives the bond that breaks after a dash, or as atoms 1 and 2 of its SMILES, and one step's rate isn't a film's etch rate. The functionals' values are def2-TZVPD single points by PySCF 2.15.1, in SMD water unless another continuum is named, on B3LYP-D4's structures, which a learned potential proposed, and with B3LYP-D4's vibrations. Any CCSD(T) is Psi4 1.11's DLPNO, with MP2's correction to the basis limit and ωB97M-V's solvation. The separate reactants are the cluster alone, and the etchant with its waters, each at 1 mol/L but for water, which is pure. Every method's barrier is along the path whose top is the lowest found by ωB97M-V, though it may start from a minimum beside that path, and every method's highest free energy is on that same path, which needn't be the lowest by the other methods. These calculations missed their check against measurements. ωB97M-V's barriers are 13 kJ/mol (17%) off on average for molecules in water, and order 49 of 53 clearly different pairs rightly, but its differences are about as far off as the measured ones are large. Against films' etch rates it's 27 kJ/mol (30%) off for Si, Ge and their compounds, and 44 (54%) too low for metals' oxides. It orders only 24 of 35 clear pairs of films rightly, and wrongly makes nitride faster than silica in dilute HF, and Ge slower than Si in H₂O₂.", "In our oxidations by peroxides, ωB97M-V is on average 14 kJ/mol (about 12% of the barrier) above CCSD(T) at 100 highest saddles whose O–O is over 1.7 Å, by up to 49, but on average level with it at 292 shorter ones. So a barrier with a long O–O is probably too high, and its choice between two mechanisms with unlike O–O lengths is unreliable.", "The products' complex is the lowest oxidised form that was found, which may lie further steps beyond the last saddle."], "members": [{"member": "Ge(OH)₃–GeH₃", "ωB97M-V": 87.9, "PBE0-D3(BJ)": 72.3, "r²SCAN-D4": 35.0, "LC-ωPBE-D3(BJ)": 117.2, "ωB97M-V in C-PCM": 71.3}, {"member": "Ge(GeH₃)₂(OH)–GeH₃", "ωB97M-V": 93.6, "PBE0-D3(BJ)": 82.2, "r²SCAN-D4": 49.2, "LC-ωPBE-D3(BJ)": 121.4, "ωB97M-V in C-PCM": 78.9}, {"member": "Ge(GeH₃)₃–GeH₃", "ωB97M-V": 126.0, "PBE0-D3(BJ)": 120.3, "r²SCAN-D4": 91.3, "LC-ωPBE-D3(BJ)": 163.4, "ωB97M-V in C-PCM": 114.5}], "agreement": {"margin": 4.0, "all methods": {"on_each_member's_sign": {"agree": 3, "disagree": 0}, "on_each_pair's_order": {"agree": 3, "disagree": 0}}, "PBE0-D3(BJ) against ωB97M-V": {"on_each_member's_sign": {"agree": 3, "disagree": 0}, "on_each_pair's_order": {"agree": 3, "disagree": 0}, "mean_difference": -10.9, "mean_absolute_difference_as_percent_of_the_mean_size": 10.6, "mean_absolute_difference_in_changes_between_members_as_percent_of_their_mean_size": 26.0}, "r²SCAN-D4 against ωB97M-V": {"on_each_member's_sign": {"agree": 3, "disagree": 0}, "on_each_pair's_order": {"agree": 3, "disagree": 0}, "mean_difference": -44.0, "mean_absolute_difference_as_percent_of_the_mean_size": 42.9, "mean_absolute_difference_in_changes_between_members_as_percent_of_their_mean_size": 47.8}, "LC-ωPBE-D3(BJ) against ωB97M-V": {"on_each_member's_sign": {"agree": 3, "disagree": 0}, "on_each_pair's_order": {"agree": 3, "disagree": 0}, "mean_difference": 31.5, "mean_absolute_difference_as_percent_of_the_mean_size": 30.7, "mean_absolute_difference_in_changes_between_members_as_percent_of_their_mean_size": 25.2}, "ωB97M-V in C-PCM against ωB97M-V": {"on_each_member's_sign": {"agree": 3, "disagree": 0}, "on_each_pair's_order": {"agree": 3, "disagree": 0}, "mean_difference": -14.3, "mean_absolute_difference_as_percent_of_the_mean_size": 13.9, "mean_absolute_difference_in_changes_between_members_as_percent_of_their_mean_size": 13.4}}}]}